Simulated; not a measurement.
{"formula": "CsAg2VSe4", "space_group": "Ama2", "property": "Bader charges", "method": {"name": "r²SCAN+rVV10, with Bader's analysis of the density", "program": "our DFT code", "known_error": "In our tests on over 100 crystals, our DFT code's and VASP's mean charges of an element differed by 0.01 e in the median, and by about 0.3 e at most, in perchlorates, where our DFT code's match a calculation with all the electrons."}, "notes": ["Sites are numbered by element in the order of the structure's list, and are given only where an element's atoms differ by 0.05 e or more.", "A Bader charge is not an oxidation state: in a salt it's usually smaller, and in an alloy it also counts how the atoms share the space.", "Our own script averages the atoms' charges, and gives any maximum of the density on a bond between two like atoms of a non-metal or metalloid to those atoms.", "The remaining notes are on the crystal's structure and ground state.", "r²SCAN+rVV10 puts Cu's and Ag's filled d levels too high, so such a compound's gap is typically 0.6 to 1.1 eV too narrow, and can close."], "structure": {"cell": {"a": 7.899, "b": 19.527, "c": 6.031}, "sites": [["Cs", "4b", 0.25, 0.1799, 0], ["Ag", "4a", 0, 0, 0.3162], ["Ag", "4b", 0.25, 0.3867, 0.2488], ["V", "4b", 0.25, 0.3864, 0.7498], ["Se", "4b", 0.25, 0.2897, 0.5379], ["Se", "4b", 0.25, 0.4866, 0.5308], ["Se", "8c", 0.0046, 0.3768, 0.966]], "relaxed_in": "r²SCAN+rVV10", "starting_structure": "a guess, made by putting other elements into another crystal's structure, and relaxing or resizing it with learned potentials"}, "values": {"mean_charges_e": {"Cs": 0.83, "Ag": 0.27, "V": 1.41, "Se": -0.69}, "charges_of_unlike_sites_e": {"Se1": -0.74, "Se2": -0.65, "Se3": -0.69}, "mean_basin_volumes_Å3": {"Cs": 38.5, "Ag": 22.6, "V": 10.6, "Se": 34.6}}, "ground_state": {"method": "r²SCAN+rVV10", "program": "our DFT code", "energy_above_hull_meV_per_atom": 3, "magnetic_order": "none"}, "run_times": {"this_property": ["Our DFT code, r²SCAN+rVV10 single point with Bader charges (16 atoms, 96 k-points): 54 s on 16 vCPUs (Intel Xeon)."]}}